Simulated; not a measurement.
{"reaction": "PtCl2(CO)2 + CH3SH → Pt(CH3S)Cl(CO)2 + HCl", "what": "Protolysis in the gas: the CH3S of CH3SH takes the place of Cl on Pt, and that leaves with its H.", "about": "One reaction of two uncharged molecules in the gas. The first is a precursor for atomic layer or chemical vapour deposition, a fragment of one or the product of its earlier exchanges, and the other a co-reactant, etchant, by-product or radical that it may meet. Such reactions run where doses overlap, and are only analogues of those on a surface. The reaction was listed by rule, so the same pair may react faster in another way, and its molecules may never have been made. Each is taken as a monomer, though some, such as BH3 and many of Al's, dimerise. Formulas show which atoms are joined, and no multiple bonds.", "method": {"program": "PySCF 2.15.1, in Gaussian basis sets with density fitting. Elements beyond Kr have scalar-relativistic core potentials, and lighter ones no relativity.", "search": "The learned potential OrbMol-v2 searched each molecule's shapes, conformers and spins. It sought the path from random guesses with the bonds half made, and by drawing the free molecules together, and followed each saddle down on both sides. Isomers of one complex are taken to interconvert freely.", "structures": "The lowest few forms of each molecule and the lowest path's saddles were relaxed in ωB97X-D3(BJ), in def2-TZVP with def2-SVP on C and H. So were that path's intermediates, and the reactants' complex and the deepest one where the potential binds them by over 34 kJ/mol, in one whole spin. That functional also gave the harmonic vibrations (by finite differences), the dipoles, the Mayer bond orders and the Hirshfeld charges, whose free atoms are spherical, spin-restricted Hartree–Fock ones.", "energies": "Single points on those structures in def2-TZVPD, with no counterpoise correction. ωB97M-V is the main method, and each molecule has the spin that is lowest in it. Open shells are unrestricted, and so is a singlet saddle, pair's complex or molecule with a partly filled d shell, where ωB97X-D3(BJ) finds that lower. Those states were tested for stability only in that functional, from which the others start. The d⁰ molecules of Cr, Ru and Os were tested too, unless a doubt says otherwise, but are taken as open shells only where all four functionals prefer that by 8 kJ/mol or more, since exact exchange favours it. Other singlet molecules are restricted and untested. r²SCAN has no exact exchange, and usually puts barriers too low. Spin–orbit coupling is left out, but for the levels of free O, OH and halogen atoms, which are from separate first-order PBE0 runs in our DFT code.", "CCSD(T)": "On restricted Hartree–Fock orbitals with a frozen core, in def2-TZVPP, plus MP2's change on going to def2-QZVPP. It isn't extrapolated to a complete basis. Transition metals' outer s and p shells, and the d shells of Ga to Br and In to I, are correlated in these valence bases with no counterpoise correction, which overbinds their saddles and complexes (by up to 26 kJ/mol, or 39%, in a few tests in MP2).", "thermal_terms": "Ideal gases at 1 bar, of rigid rotors with unscaled harmonic vibrations, each in one conformer. The entropy of modes under about 100 cm⁻¹ is damped by Grimme's formula. All the methods share these terms."}, "known_errors": ["Against measurements on small molecules, ωB97M-V missed three of our five marks. Its reaction enthalpies are off by 7 kJ/mol on average (8%) in 27 cases with no transition metal, which passed, and by 20 (24%) in 14 with one, which missed. Its 16 rates of abstraction are off threefold on average, which passed. Its 12 other rates are off twentyfold, and their changes between like cases by 106%, which missed. The worst are its only two of transition metals: Ti(NMe2)4 with NH3 is ten million times too slow, for no known reason, and Fe(CO)4 with H2, which changes spin, 20,000 times too fast. Its 20 activation energies are off by 7 kJ/mol (42%), which missed. In that order CCSD(T), which lacks that Ti case, is off by 6%, 16%, elevenfold, eightfold and 21%. Four more cases have no calculated rate. Nearly all the rates are of silanes and germanes, and none is of Mo, W, Ru, Rh or Ir, nor of an exchange between centres, a silylation, an addition to an oxo or a transfer of O.", "In 47 random cases with a rate, most of them small, a separate search from other random starts gave one over ten times higher in 1 (2%), by 300,000 times, and over ten times lower in 2.", "DFT refines only the potential's lowest saddle for a stage, unless that fails. "], "molecules": {"PtCl2(CO)2": {"spin": "singlet", "reacting_bonds": ["Pt–Cl 2.28 Å, order 0.81"], "charges_e": ["Pt +0.33"], "dipole_D": 5.68, "symmetry_number": 2}, "CH3SH": {"spin": "singlet", "reacting_bonds": ["H–S 1.34 Å, order 0.98"], "dipole_D": 1.59, "symmetry_number": 1}, "Pt(CH3S)Cl(CO)2": {"spin": "singlet", "reacting_bonds": ["Pt–S 2.30 Å, order 0.94"], "charges_e": ["Pt +0.28"], "dipole_D": 3.08, "symmetry_number": 1}, "HCl": {"spin": "singlet", "reacting_bonds": ["H–Cl 1.28 Å, order 0.99"], "dipole_D": 1.26, "symmetry_number": 1}}, "reaction_enthalpy_at_298_K_kJ_mol": {"ωB97M-V": -1.4, "PW6B95-D3(BJ)": -4.3, "PBE0-D3(BJ)": -6.4, "r²SCAN-D4": -5.7, "CCSD(T)": -7.7, "range": "6.3 kJ/mol, of values near zero", "signs": "too near zero to tell"}, "of_which_zero_point_kJ_mol": -3.3, "reaction_entropy_at_298_K_J_mol_K": -23.4, "ωB97M-V_reaction_free_energy_at_1_bar_kJ_mol": {"100 °C": 7.6, "200 °C": 10.2, "300 °C": 12.8, "400 °C": 15.3}, "paths": [{"whole_spin": "singlet", "tries": 192, "path": "The lowest that one search found, which DFT didn't confirm whole, so it has no rate. A lower one may exist.", "another_search": "Those tries were in two searches, of which the other gave a path that DFT didn't confirm whole.", "stages": [{"no_saddle_in_DFT": "The potential has one between the reactants' complex and the products' complex. DFT converged one from it, but its descents didn't reach those minima.", "electronic_energy_of_the_potentials_saddle_over_the_free_reactants_kJ_mol": {"ωB97M-V": 38.5, "PW6B95-D3(BJ)": 36.3, "PBE0-D3(BJ)": 29.7, "r²SCAN-D4": 29.2, "range": "9.3 kJ/mol, 28% of their mean size", "signs": "agree"}}], "lowest_complexes_found": [{"what": "the reactants' complex", "enthalpy_over_the_free_reactants_at_298_K_kJ_mol": {"ωB97M-V": -22.4, "PW6B95-D3(BJ)": -22.2, "PBE0-D3(BJ)": -23.9, "r²SCAN-D4": -22.7, "range": "1.7 kJ/mol, 7% of their mean size", "signs": "agree"}, "entropy_at_298_K_J_mol_K": -139.9, "parting": ["Pt–Cl 2.30 Å, order 0.77", "H–S 1.34 Å, order 0.96"], "forming": ["Pt–S 3.24 Å, order 0.15", "H–Cl 3.33 Å, order 0.00"], "charge_on_the_first_reactants_atoms_e": -0.02}]}], "run_times": ["search over shapes, conformers and spins, with the learned potential OrbMol-v2, 4 runs (2 to 11 atoms): 10 to 46 s each on 4 vCPUs (AMD EPYC).", "ωB97X-D3(BJ) relaxations and vibrations, and single points in four functionals, in PySCF (7 atoms): 2,332 s on 16 vCPUs (AMD EPYC).", "ωB97X-D3(BJ) relaxations and vibrations, and single points in four functionals, in PySCF, 2 runs (2 to 6 atoms): 8 to 39 s each on 4 vCPUs (AMD EPYC).", "ωB97X-D3(BJ) relaxations and vibrations, and single points in four functionals, in PySCF (11 atoms): 1,596 s on 8 vCPUs (AMD EPYC).", "search for a reaction's path, with the learned potential OrbMol-v2, 2 runs (13 atoms): 377 to 739 s each on 16 vCPUs (AMD EPYC).", "ωB97X-D3(BJ) saddle search and vibrations, and single points in four functionals, in PySCF, 2 runs (13 atoms): 3,806 to 7,693 s each on 8 vCPUs (AMD EPYC).", "ωB97X-D3(BJ) relaxation of a complex, its vibrations, and single points in four functionals, in PySCF, 2 runs (13 atoms): 1,401 to 2,594 s each on 8 vCPUs (AMD EPYC).", "CCSD(T) in a triple-zeta basis, and MP2 in that and a quadruple-zeta one, in PySCF, 2 runs (7 to 11 atoms): 822 to 3,100 s each on 16 vCPUs (AMD EPYC).", "CCSD(T) in a triple-zeta basis, and MP2 in that and a quadruple-zeta one, in PySCF, 2 runs (2 to 6 atoms): 4 to 28 s each on 4 vCPUs (AMD EPYC)."]}